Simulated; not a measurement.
{"material": "Pna2₁ CdP₂(100) on Fdd2 PtF₄(110)", "family": "junctions of semiconductors and insulators", "design": {"substrate": "PtF4", "film": "CdP2", "fit": 1}, "method": "One abrupt interface between two stoichiometric slabs in vacuum, at 0 K, with the film strained to the substrate. Indices are on the axes of each space group's standard setting. Each crystal was relaxed beforehand in r²SCAN+rVV10 in VASP. The learned potential PET-MAD ranked its faces and endings, and with D3 chose the arrangement, and but for magnetic metals and some other magnets set the film's thinning and inner displacements and each slab's far face, which DFT holds as they are. r²SCAN+rVV10 in our DFT code (PAW, 480 eV, dipole correction) relaxed up to 6 Å on each side of the interface, and the same atoms of each slab alone, for up to three pairs of endings. The values are those of the pair with the highest work of separation less the cost of its two cuts, which is the potential's less what the bare slabs gain in DFT. Band edges are those of the unstrained bulk crystals in HSE06, plus any spin–orbit shift from r²SCAN in VASP, lined up by the atoms' potentials in each slab's middle, and followed to the interface along any field there.", "check_against_measurements": {"summary": "The valence offsets were compared with published measurements on 103 pairs, whatever face was measured, and the conduction offsets on 40, many of them derived from measured gaps. They were 0.91 and 0.93 eV off (root mean square). Half of the valence offsets were within 0.38 eV, but 19 missed by over 1 eV, and the worst by 3.9 eV. Sorted afterwards, those with a face that is said to be made neutral by a partly filled plane, or with a warning of a field, did no better than predicting no change, and those with a gap of over 6 eV were about 1.2 eV off. The work and the dipole are unchecked. About a fifth of the library was added after this comparison: most of its magnets, ordered alloys and semimetals, every crystal of over 24 atoms, and those with Pr, Nd or a noble gas.", "properties": {"valence offset": {"bar": "missed, with a mean error in a change of 0.92 eV, against a bar of 0.35 and 1.76 for predicting no change", "least_change_taken_as_resolved": "0.95 eV"}, "conduction offset": {"bar": "missed, with a mean error in a change of 0.70 eV, against a bar of 0.35 and 1.42 for predicting no change", "least_change_taken_as_resolved": "0.95 eV"}}}, "warnings": ["Nothing tests how far the two crystals would react in time, or whether this interface could be grown. Other faces, endings or oxygen contents can give very different values."], "caution": "Some of these results are doubtful; see the notes after them.", "substrate": {"formula": "PtF4", "space_group": "Fdd2", "lattice_lengths_A": [9.236, 9.595, 5.534], "face": "(110)", "cells_in_the_ending": 1, "outer_planes_before_relaxing": "F, F at 0.6 Å, Pt₂F₂ at 1.8 Å, F₂ at 2.2 Å (the cut goes through a plane of F₂, and leaves it partly filled, with F)", "on_the_relaxed_bare_face": "each element's outermost atom lies at a depth of 0.0 Å for F and 1.9 Å for Pt", "hse06_gap_eV": 3.3, "r2scan_rvv10_gap_without_spin_orbit_coupling_eV": 1.82, "spin_orbit_coupling_included": true, "bare_ionisation_energy_eV": 9.98, "bare_electron_affinity_eV": 6.67}, "film": {"formula": "CdP2", "space_group": "Pna2_1", "lattice_lengths_A": [9.919, 5.402, 5.17], "face": "(100)", "cells_in_the_ending": 1, "outer_planes_before_relaxing": "Cd, P at 0.3 Å, P₂ at 1.5 Å, P at 2.7 Å", "on_the_relaxed_bare_face": "each element's outermost atom lies at a depth of 0.0 Å for P and 0.3 Å for Cd", "note": "The lattice lengths are the unstrained crystal's, and the bare levels the strained film's.", "hse06_gap_eV": 2.12, "r2scan_rvv10_gap_without_spin_orbit_coupling_eV": 1.6, "spin_orbit_coupling_included": true, "bare_ionisation_energy_eV": 5.09, "bare_electron_affinity_eV": 2.97}, "fit": "4 cells of CdP₂(100) on 3 of PtF₄(110), with [010] along [001], in 110.5 Å² and 276 atoms; the film is strained by +2.4% and −3.4% in the plane and +0.4% along its normal", "values": {"valence_offset_eV": 1.36, "conduction_offset_eV": 0.18, "work_of_separation_J_per_m2": 1.4, "shortest_distance_across_A": 2.21, "interface_dipole_eV": -3.52, "alignment": "staggered (type II), with the lower conduction edge in PtF₄ and the higher valence edge in CdP₂"}, "standard_errors": {"valence_offset_eV": 0.07, "conduction_offset_eV": 0.07, "interface_dipole_eV": 0.07}, "definitions": {"valence_offset_eV": "The film's valence edge less the substrate's.", "conduction_offset_eV": "The film's conduction edge less the substrate's.", "work_of_separation_J_per_m2": "The energy to part the interface into two relaxed slabs, with the film still strained.", "shortest_distance_across_A": "The shortest distance between an atom of the substrate and one of the film.", "interface_dipole_eV": "How far joining raises the film's levels against the substrate's, from where a common vacuum level puts them.", "standard_errors": "Rough allowances for tied endings, a field in a slab, charge in r²SCAN's bands or a semimetal's gap on the k-mesh. They aren't statistical, and leave out the method's own error."}, "search": ["the learned potential PET-MAD, with D3's dispersion, relaxed 32 placings, and has a work of separation of 1.57 J/m² for this one", "PtF₄ ends, before relaxing and in one cell of its face, in F, F at 0.6 Å, Pt₂F₂ at 1.8 Å, F₂ at 2.2 Å (the cut goes through a plane of F₂, and leaves it partly filled, with F)", "CdP₂ ends, before relaxing and in one cell of its face, in Cd, P at 0.3 Å, P₂ at 1.5 Å, P at 2.7 Å"], "other_endings": [], "bonding": "shortest distance across 2.21 Å (Cd–F, the film's atom first); contacts within 1.17 times their covalent radii and 0.7 Å of both atoms' shortest: Cd–F 10.0 per nm² at 2.21–2.35 Å, P–Pt 1.8 per nm² at 2.27–2.46 Å, Cd–Pt 0.9 per nm² at 2.62 Å", "structure": {"cell_A": [[5.534, 0.0, 0.0], [0.0, 19.977, 0.0], [0.0, 0.0, 51.84]], "symbols": "F F F F Pt Pt F F F F F F F F Pt Pt F F F F F F F F Pt Pt F F F F F F F F Pt Pt F F F F F F F F Pt Pt F F F F F F F F Pt Pt F F F F F F F F Pt Pt F F F F F F F F Pt Pt F F F F F F F F Pt Pt F F F F F F F F Pt Pt F F F F F F F F Pt Pt F F F F F F F F Pt Pt F F F F F F F F Pt Pt F F F F F F F F Pt Pt F F F F F F F F Pt Pt F F F F F F F F Pt Pt F F F F F F F F Pt Pt F F F F F F F F Pt Pt F F F F Cd P P P P Cd Cd P P P P Cd Cd P P P P Cd Cd P P P P Cd Cd P P P P Cd Cd P P P P Cd Cd P P P P Cd Cd P P P P Cd Cd P P P P Cd Cd P P P P Cd Cd P P P P Cd Cd P P P P Cd Cd P P P P Cd Cd P P P P Cd Cd P P P P Cd Cd P P P P Cd", "substrate_atoms": 180, "positions_from_the_learned_potential_A": [[4.12, 5.76, 6.6], [3.24, 2.82, 6.67], [5.43, 0.72, 8.28], [2.69, 0.7, 8.21], [2.77, 2.65, 8.44], [4.16, 6.0, 8.46], [2.7, 4.6, 8.64], [5.44, 4.63, 8.65], [3.84, 2.45, 9.98], [1.38, 2.5, 9.98], [4.1, 6.28, 10.47], [1.27, 6.31, 10.54], [2.65, 4.17, 11.69], [5.44, 4.18, 11.63], [5.51, 6.12, 11.89], [1.39, 2.81, 11.91], [5.44, 1.42, 12.12], [2.66, 1.46, 12.2], [1.25, 5.94, 13.28], [4.03, 5.94, 13.29], [1.26, 3.15, 13.84], [4.01, 3.16, 13.85], [5.4, 0.99, 14.97], [2.65, 1.0, 14.97], [2.74, 2.95, 15.23], [4.12, 6.28, 15.23], [2.65, 4.9, 15.49], [5.4, 4.91, 15.49], [4.01, 2.74, 16.61], [1.26, 2.74, 16.62], [4.03, 6.61, 17.17], [1.25, 6.62, 17.18], [2.63, 4.44, 18.29], [5.41, 4.45, 18.3], [5.5, 6.4, 18.56], [1.35, 3.08, 18.56], [5.41, 1.7, 18.81], [2.63, 1.71, 18.82], [1.25, 6.19, 19.93], [4.03, 6.2, 19.94], [1.26, 3.41, 20.5], [4.01, 3.41, 20.51], [5.46, 1.25, 21.65], [2.67, 1.27, 21.6], [2.73, 3.21, 21.9], [4.07, 6.48, 21.89], [2.59, 5.13, 22.2], [5.33, 5.11, 22.15], [3.96, 3.06, 23.31], [1.29, 3.08, 23.4], [4.17, 0.39, 23.73], [1.73, 0.36, 24.37], [2.58, 4.74, 25.43], [5.29, 4.73, 25.21], [5.34, 6.74, 25.33], [1.22, 3.36, 25.38], [5.23, 2.06, 25.53], [2.67, 2.18, 25.9], [1.41, 7.0, 26.42], [0.97, 3.6, 27.31], [4.12, 12.41, 6.6], [3.24, 9.48, 6.67], [5.43, 7.38, 8.28], [2.69, 7.36, 8.21], [2.77, 9.31, 8.44], [4.16, 12.65, 8.46], [2.7, 11.26, 8.64], [5.44, 11.29, 8.65], [3.84, 9.11, 9.98], [1.38, 9.16, 9.98], [4.1, 12.94, 10.47], [1.27, 12.97, 10.54], [2.65, 10.83, 11.69], [5.44, 10.84, 11.63], [5.51, 12.78, 11.89], [1.39, 9.47, 11.91], [5.44, 8.08, 12.12], [2.66, 8.12, 12.2], [1.25, 12.6, 13.28], [4.03, 12.6, 13.29], [1.26, 9.81, 13.84], [4.01, 9.82, 13.85], [5.4, 7.65, 14.97], [2.65, 7.65, 14.97], [2.74, 9.61, 15.23], [4.12, 12.94, 15.23], [2.65, 11.56, 15.49], [5.4, 11.57, 15.49], [4.01, 9.4, 16.61], [1.26, 9.4, 16.62], [4.03, 13.27, 17.17], [1.25, 13.27, 17.18], [2.63, 11.1, 18.29], [5.41, 11.11, 18.3], [5.5, 13.06, 18.56], [1.35, 9.73, 18.56], [5.41, 8.36, 18.81], [2.63, 8.37, 18.82], [1.25, 12.85, 19.93], [4.03, 12.86, 19.94], [1.26, 10.07, 20.5], [4.01, 10.07, 20.51], [5.37, 7.8, 21.58], [2.62, 7.87, 21.57], [2.71, 9.81, 21.81], [4.18, 13.15, 21.99], [2.69, 11.76, 22.17], [5.48, 11.81, 22.2], [3.98, 9.49, 23.16], [1.13, 9.55, 23.01], [3.89, 6.68, 23.93], [1.01, 6.76, 23.78], [2.38, 11.35, 24.82], [5.02, 11.02, 24.75], [0.13, 13.32, 25.64], [1.08, 9.95, 24.91], [5.13, 8.68, 25.25], [2.67, 8.88, 25.29], [1.73, 13.39, 26.84], [1.04, 10.24, 26.83], [4.12, 19.07, 6.6], [3.24, 16.14, 6.67], [5.43, 14.03, 8.28], [2.69, 14.02, 8.21], [2.77, 15.97, 8.44], [4.16, 19.31, 8.46], [2.7, 17.92, 8.64], [5.44, 17.95, 8.65], [3.84, 15.77, 9.98], [1.38, 15.82, 9.98], [4.1, 19.6, 10.47], [1.27, 19.63, 10.54], [2.65, 17.49, 11.69], [5.44, 17.5, 11.63], [5.51, 19.44, 11.89], [1.39, 16.13, 11.91], [5.44, 14.74, 12.12], [2.66, 14.78, 12.2], [1.25, 19.26, 13.28], [4.03, 19.26, 13.29], [1.26, 16.47, 13.84], [4.01, 16.48, 13.85], [5.4, 14.3, 14.97], [2.65, 14.31, 14.97], [2.74, 16.27, 15.23], [4.12, 19.6, 15.23], [2.65, 18.22, 15.49], [5.4, 18.23, 15.49], [4.01, 16.05, 16.61], [1.26, 16.06, 16.62], [4.03, 19.93, 17.17], [1.25, 19.93, 17.18], [2.63, 17.76, 18.29], [5.41, 17.77, 18.3], [5.5, 19.72, 18.56], [1.35, 16.39, 18.56], [5.41, 15.02, 18.81], [2.63, 15.03, 18.82], [1.25, 19.51, 19.93], [4.03, 19.52, 19.94], [1.26, 16.73, 20.5], [4.01, 16.73, 20.51], [5.46, 14.51, 21.76], [2.7, 14.55, 21.72], [2.75, 16.51, 21.86], [4.16, 19.88, 21.84], [2.67, 18.48, 22.03], [5.49, 18.58, 22.15], [4.07, 16.31, 23.18], [1.25, 16.32, 23.23], [4.2, 13.39, 24.03], [1.28, 13.81, 24.16], [2.93, 18.16, 24.64], [5.47, 18.17, 24.85], [5.36, 0.11, 25.28], [1.5, 16.94, 25.06], [0.13, 15.72, 25.71], [2.84, 15.61, 25.41], [0.85, 19.94, 26.96], [1.81, 17.57, 26.88], [0.04, 18.13, 44.92], [1.93, 19.82, 45.24], [3.33, 18.73, 43.99], [0.94, 16.1, 43.71], [2.49, 17.18, 42.66], [4.35, 15.45, 42.34], [1.6, 17.93, 40.42], [5.23, 19.66, 40.11], [3.66, 18.68, 38.99], [0.62, 16.18, 38.81], [4.6, 17.17, 37.7], [2.69, 15.46, 37.39], [5.46, 17.95, 35.44], [1.84, 19.66, 35.13], [3.39, 18.68, 34.01], [0.89, 16.18, 33.83], [2.46, 17.17, 32.72], [4.37, 15.44, 32.4], [1.71, 17.88, 30.43], [5.27, 19.44, 30.27], [3.69, 18.67, 29.0], [0.58, 16.16, 28.97], [4.54, 17.1, 27.85], [2.64, 15.32, 27.6], [0.04, 3.15, 44.92], [1.93, 4.84, 45.24], [3.33, 3.74, 43.99], [0.94, 1.12, 43.71], [2.49, 2.2, 42.66], [4.35, 0.46, 42.34], [1.6, 2.95, 40.42], [5.23, 4.68, 40.11], [3.66, 3.69, 38.99], [0.62, 1.2, 38.81], [4.6, 2.18, 37.7], [2.69, 0.47, 37.39], [5.46, 2.97, 35.44], [1.84, 4.68, 35.13], [3.39, 3.7, 34.01], [0.89, 1.19, 33.83], [2.46, 2.18, 32.72], [4.37, 0.46, 32.4], [1.52, 3.12, 30.61], [5.15, 4.71, 30.2], [3.55, 3.73, 29.14], [0.31, 1.29, 29.3], [3.92, 1.71, 28.59], [2.94, 19.85, 26.24], [0.04, 8.14, 44.92], [1.93, 9.84, 45.24], [3.33, 8.74, 43.99], [0.94, 6.11, 43.71], [2.49, 7.19, 42.66], [4.35, 5.46, 42.34], [1.6, 7.94, 40.42], [5.23, 9.67, 40.11], [3.66, 8.69, 38.99], [0.62, 6.19, 38.81], [4.6, 7.18, 37.7], [2.69, 5.47, 37.39], [5.46, 7.97, 35.44], [1.84, 9.67, 35.13], [3.39, 8.69, 34.01], [0.89, 6.19, 33.83], [2.46, 7.18, 32.72], [4.37, 5.45, 32.4], [1.6, 8.12, 30.32], [5.12, 9.82, 29.93], [3.63, 8.81, 28.65], [0.42, 6.27, 28.95], [4.39, 6.96, 27.62], [2.42, 5.38, 27.59], [0.04, 13.14, 44.92], [1.93, 14.83, 45.24], [3.33, 13.73, 43.99], [0.94, 11.11, 43.71], [2.49, 12.18, 42.66], [4.35, 10.45, 42.34], [1.6, 12.94, 40.42], [5.23, 14.67, 40.11], [3.66, 13.68, 38.99], [0.62, 11.19, 38.81], [4.6, 12.17, 37.7], [2.69, 10.46, 37.39], [5.46, 12.96, 35.44], [1.84, 14.67, 35.13], [3.39, 13.68, 34.01], [0.89, 11.18, 33.83], [2.46, 12.17, 32.72], [4.37, 10.45, 32.4], [1.66, 12.95, 30.48], [5.27, 14.62, 30.24], [3.74, 13.61, 29.1], [0.59, 11.37, 28.81], [4.7, 12.47, 27.5], [3.56, 10.44, 26.61]], "relaxed_positions_A": [[4.12, 5.76, 6.6], [3.24, 2.82, 6.67], [5.43, 0.72, 8.28], [2.69, 0.7, 8.21], [2.77, 2.65, 8.44], [4.16, 6.0, 8.46], [2.7, 4.6, 8.64], [5.44, 4.63, 8.65], [3.84, 2.45, 9.98], [1.38, 2.5, 9.98], [4.1, 6.28, 10.47], [1.27, 6.31, 10.54], [2.65, 4.17, 11.69], [5.44, 4.18, 11.63], [5.51, 6.12, 11.89], [1.39, 2.81, 11.91], [5.44, 1.42, 12.12], [2.66, 1.46, 12.2], [1.25, 5.94, 13.28], [4.03, 5.94, 13.29], [1.26, 3.15, 13.84], [4.01, 3.16, 13.85], [5.4, 0.99, 14.97], [2.65, 1.0, 14.97], [2.74, 2.95, 15.23], [4.12, 6.28, 15.23], [2.65, 4.9, 15.49], [5.4, 4.91, 15.49], [4.01, 2.74, 16.61], [1.26, 2.74, 16.62], [4.03, 6.61, 17.17], [1.25, 6.62, 17.18], [2.63, 4.44, 18.29], [5.41, 4.45, 18.3], [5.5, 6.4, 18.56], [1.35, 3.08, 18.56], [5.41, 1.7, 18.81], [2.63, 1.71, 18.82], [1.25, 6.19, 19.93], [4.03, 6.2, 19.94], [1.26, 3.41, 20.5], [4.01, 3.41, 20.51], [5.43, 1.27, 21.64], [2.67, 1.27, 21.58], [2.73, 3.21, 21.88], [4.06, 6.5, 21.89], [2.6, 5.14, 22.19], [5.3, 5.1, 22.13], [3.95, 3.05, 23.31], [1.28, 3.06, 23.33], [4.12, 0.41, 23.72], [1.73, 0.47, 24.33], [2.55, 4.74, 25.32], [5.28, 4.76, 25.07], [5.37, 6.77, 25.29], [1.19, 3.38, 25.3], [5.19, 2.13, 25.5], [2.62, 2.23, 25.91], [1.45, 7.0, 26.34], [0.93, 3.67, 27.19], [4.12, 12.41, 6.6], [3.24, 9.48, 6.67], [5.43, 7.38, 8.28], [2.69, 7.36, 8.21], [2.77, 9.31, 8.44], [4.16, 12.65, 8.46], [2.7, 11.26, 8.64], [5.44, 11.29, 8.65], [3.84, 9.11, 9.98], [1.38, 9.16, 9.98], [4.1, 12.94, 10.47], [1.27, 12.97, 10.54], [2.65, 10.83, 11.69], [5.44, 10.84, 11.63], [5.51, 12.78, 11.89], [1.39, 9.47, 11.91], [5.44, 8.08, 12.12], [2.66, 8.12, 12.2], [1.25, 12.6, 13.28], [4.03, 12.6, 13.29], [1.26, 9.81, 13.84], [4.01, 9.82, 13.85], [5.4, 7.65, 14.97], [2.65, 7.65, 14.97], [2.74, 9.61, 15.23], [4.12, 12.94, 15.23], [2.65, 11.56, 15.49], [5.4, 11.57, 15.49], [4.01, 9.4, 16.61], [1.26, 9.4, 16.62], [4.03, 13.27, 17.17], [1.25, 13.27, 17.18], [2.63, 11.1, 18.29], [5.41, 11.11, 18.3], [5.5, 13.06, 18.56], [1.35, 9.73, 18.56], [5.41, 8.36, 18.81], [2.63, 8.37, 18.82], [1.25, 12.85, 19.93], [4.03, 12.86, 19.94], [1.26, 10.07, 20.5], [4.01, 10.07, 20.51], [5.33, 7.84, 21.57], [2.61, 7.88, 21.56], [2.72, 9.82, 21.82], [4.17, 13.16, 21.96], [2.69, 11.76, 22.15], [5.44, 11.8, 22.16], [4.0, 9.52, 23.15], [1.13, 9.58, 23.01], [3.87, 6.71, 23.9], [0.96, 6.79, 23.69], [2.44, 11.34, 24.8], [5.06, 11.04, 24.79], [0.19, 13.29, 25.57], [1.12, 9.96, 24.93], [5.18, 8.71, 25.29], [2.68, 8.87, 25.27], [1.84, 13.3, 26.7], [1.12, 10.22, 26.86], [4.12, 19.07, 6.6], [3.24, 16.14, 6.67], [5.43, 14.03, 8.28], [2.69, 14.02, 8.21], [2.77, 15.97, 8.44], [4.16, 19.31, 8.46], [2.7, 17.92, 8.64], [5.44, 17.95, 8.65], [3.84, 15.77, 9.98], [1.38, 15.82, 9.98], [4.1, 19.6, 10.47], [1.27, 19.63, 10.54], [2.65, 17.49, 11.69], [5.44, 17.5, 11.63], [5.51, 19.44, 11.89], [1.39, 16.13, 11.91], [5.44, 14.74, 12.12], [2.66, 14.78, 12.2], [1.25, 19.26, 13.28], [4.03, 19.26, 13.29], [1.26, 16.47, 13.84], [4.01, 16.48, 13.85], [5.4, 14.3, 14.97], [2.65, 14.31, 14.97], [2.74, 16.27, 15.23], [4.12, 19.6, 15.23], [2.65, 18.22, 15.49], [5.4, 18.23, 15.49], [4.01, 16.05, 16.61], [1.26, 16.06, 16.62], [4.03, 19.93, 17.17], [1.25, 19.93, 17.18], [2.63, 17.76, 18.29], [5.41, 17.77, 18.3], [5.5, 19.72, 18.56], [1.35, 16.39, 18.56], [5.41, 15.02, 18.81], [2.63, 15.03, 18.82], [1.25, 19.51, 19.93], [4.03, 19.52, 19.94], [1.26, 16.73, 20.5], [4.01, 16.73, 20.51], [5.43, 14.52, 21.68], [2.69, 14.56, 21.69], [2.74, 16.51, 21.86], [4.15, 19.89, 21.84], [2.68, 18.49, 22.02], [5.46, 18.58, 22.16], [4.06, 16.33, 23.19], [1.25, 16.34, 23.22], [4.19, 13.4, 23.95], [1.24, 13.75, 24.03], [2.89, 18.18, 24.62], [5.44, 18.22, 24.9], [5.32, 0.18, 25.26], [1.46, 16.98, 25.06], [0.1, 15.76, 25.72], [2.81, 15.66, 25.37], [0.81, 20.1, 26.94], [1.75, 17.67, 26.86], [0.1, 18.13, 44.93], [1.99, 19.82, 45.25], [3.39, 18.72, 44.0], [1.0, 16.1, 43.72], [2.55, 17.17, 42.67], [4.41, 15.44, 42.35], [1.66, 17.93, 40.43], [5.29, 19.66, 40.12], [3.72, 18.67, 39.0], [0.68, 16.18, 38.82], [4.66, 17.16, 37.71], [2.75, 15.45, 37.4], [5.52, 17.95, 35.45], [1.9, 19.66, 35.14], [3.45, 18.67, 34.02], [0.95, 16.17, 33.85], [2.52, 17.16, 32.73], [4.43, 15.44, 32.41], [1.77, 17.81, 30.41], [5.28, 19.31, 30.29], [3.73, 18.61, 28.94], [0.69, 16.07, 28.93], [4.51, 16.91, 27.93], [2.64, 15.19, 27.53], [0.1, 3.14, 44.93], [1.99, 4.84, 45.25], [3.39, 3.74, 44.0], [1.0, 1.11, 43.72], [2.55, 2.19, 42.67], [4.41, 0.46, 42.35], [1.66, 2.95, 40.43], [5.29, 4.67, 40.12], [3.72, 3.69, 39.0], [0.68, 1.19, 38.82], [4.66, 2.18, 37.71], [2.75, 0.47, 37.4], [5.52, 2.97, 35.45], [1.9, 4.67, 35.14], [3.45, 3.69, 34.02], [0.95, 1.19, 33.85], [2.52, 2.18, 32.73], [4.43, 0.45, 32.41], [1.52, 3.11, 30.62], [5.16, 4.73, 30.18], [3.54, 3.76, 29.14], [0.09, 1.29, 29.46], [3.78, 1.7, 28.67], [2.88, 19.9, 26.15], [0.1, 8.14, 44.93], [1.99, 9.83, 45.25], [3.39, 8.73, 44.0], [1.0, 6.11, 43.72], [2.55, 7.19, 42.67], [4.41, 5.46, 42.35], [1.66, 7.94, 40.43], [5.29, 9.67, 40.12], [3.72, 8.68, 39.0], [0.68, 6.19, 38.82], [4.66, 7.18, 37.71], [2.75, 5.47, 37.4], [5.52, 7.96, 35.45], [1.9, 9.67, 35.14], [3.45, 8.69, 34.02], [0.95, 6.18, 33.85], [2.52, 7.17, 32.73], [4.43, 5.45, 32.41], [1.63, 8.07, 30.34], [5.13, 9.75, 29.92], [3.65, 8.75, 28.63], [0.5, 6.24, 28.88], [4.45, 6.94, 27.56], [2.51, 5.37, 27.53], [0.1, 13.13, 44.93], [1.99, 14.83, 45.25], [3.39, 13.73, 44.0], [1.0, 11.1, 43.72], [2.55, 12.18, 42.67], [4.41, 10.45, 42.35], [1.66, 12.93, 40.43], [5.29, 14.66, 40.12], [3.72, 13.68, 39.0], [0.68, 11.18, 38.82], [4.66, 12.17, 37.71], [2.75, 10.46, 37.4], [5.52, 12.96, 35.45], [1.9, 14.66, 35.14], [3.45, 13.68, 34.02], [0.95, 11.18, 33.85], [2.52, 12.17, 32.73], [4.43, 10.44, 32.41], [1.76, 12.93, 30.48], [5.38, 14.59, 30.25], [3.84, 13.55, 29.08], [0.54, 11.41, 28.88], [4.74, 12.46, 27.44], [3.56, 10.44, 26.63]], "largest_force_eV_per_A": 0.112}, "notes_on_the_results": {"warnings": ["The slab of PtF₄ carries a field, by which its levels are put 0.47 eV lower at the interface than in its middle. The values are less sure for that.", "Alone, the slab of PtF₄ has states deep in its gap, as a face that isn't fully reconstructed does. Its bare levels, the dipole and the work may therefore be far from a real surface's, and so may the line-up where the crystals hardly bond.", "The joined cell has next to no gap in r²SCAN, so the offsets depend on how the states there are filled.", "The joined cell has rearranged, moving an atom of Cd in CdP₂ by 1.4 Å, and another search could end elsewhere."]}, "run_times": ["structure search with the learned potential PET-MAD and D3 (276 atoms): 1,399 s on 16 vCPUs (AMD EPYC).", "r²SCAN+rVV10 potentials and edges of a bulk crystal in our DFT code, 2 runs (10 to 12 atoms): 7 to 12 s each on 16 vCPUs (AMD EPYC).", "HSE06 band edges of a bulk crystal in our DFT code, 2 runs (10 to 12 atoms): 13 to 19 s each on 16 vCPUs (AMD EPYC).", "r²SCAN+rVV10 relaxation of a slab in our DFT code (276 atoms): 1,873 s on 60 vCPUs (AMD EPYC).", "r²SCAN+rVV10 single point of a slab in our DFT code (276 atoms): 436 s on 60 vCPUs (Intel Xeon).", "r²SCAN+rVV10 relaxation of a slab in our DFT code, 3 runs (96 to 180 atoms): 181 to 3,803 s each on 16 vCPUs (Intel Xeon).", "r²SCAN+rVV10 single point of a slab in our DFT code, 2 runs (96 to 180 atoms): 52 to 400 s each on 16 vCPUs (AMD EPYC, Intel Xeon)."]}